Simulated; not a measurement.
{"formula": "Sc5Au2Sb", "space_group": "I4/mcm", "property": "orbital make-up of the electronic states", "method": {"name": "r²SCAN, with Löwdin's projections of the states", "program": "our DFT code", "known_error": "In our tests on 61 crystals, our DFT code and VASP agreed within 0.05 eV on a centre and 1 point on a share nine times in ten, but another choice of orbitals often changes a share by 10 to 60% of itself, and typically moves a centre by 0.1 eV, or by 0.3 for an early metal's d and 0.7 for a metal's p."}, "notes": ["Our DFT code projects the states on free atoms' orbitals, made orthogonal by Löwdin's method, and our own script averages over energy, so counts and shares are approximate.", "A shell's centre is the mean energy of the middle 80% of its filled states, over all its element's atoms, and its marks are the means around their 10% and 90% points. Its count includes its share of the bonds, so a formally empty shell has one too.", "Energies are from the Fermi level, and states are counted down to −12 eV, or −17 for Sc 3d, Sb 5s and Sb 5p. A shell may have gaps between its marks, so its centre is a mean and needn't be a level. Weight in a distant band can pull a mark far out, and the centre too.", "Densities of states are of both spins, and are converged to about 5%, except beside narrow peaks and in dips. Those at the Fermi level are averaged over about 0.1 eV, so beside a steep edge they take in its tail.", "The rest of the states lies in shells that aren't named, such as most elements' outer s, or in no orbital, as between the atoms. Most metals' empty p shells aren't projected on, so their neighbours' counts and shares take in part of that weight.", "The d shell of Sc is wide enough to take in part of the neighbours' states, so its weight in the filled states and at the Fermi level can be too high.", "These states are calculated without spin–orbit coupling, which would split Au 5d and Sb 5p."], "values": {"filled_shells": {"Sc 3d": {"electrons_per_atom": 1.9, "centre_eV": -1.61, "lower_mark_eV": -5.3, "upper_mark_eV": -0.2}, "Au 5d": {"electrons_per_atom": 9.5, "centre_eV": -5.32, "lower_mark_eV": -5.9, "upper_mark_eV": -4.6}, "Sb 5s": {"electrons_per_atom": 1.6, "centre_eV": -10.03, "lower_mark_eV": -10.2, "upper_mark_eV": -7.6}, "Sb 5p": {"electrons_per_atom": 4.1, "centre_eV": -3.21, "lower_mark_eV": -4.8, "upper_mark_eV": -1.7}}, "states_at_the_fermi_level_per_eV_per_atom": 0.89, "mean_states_per_eV_per_atom_in_ranges_from_the_fermi_level": {"−1.5 to 0 eV": 0.76, "−0.3 to 0 eV": 1.09, "0 to 0.3 eV": 0.52, "0 to 1.5 eV": 1.1}, "shares_at_the_fermi_level_percent": {"Sc 3d": 74, "Au 5d": 2, "Sb 5p": 2, "the rest": 22}, "states_at_the_fermi_level_per_eV_per_atom_of_its_element": {"Sc 3d": 1.05, "Au 5d": 0.087, "Sb 5s": 0.013, "Sb 5p": 0.15}}, "structure": {"cell": {"a": 7.605, "c": 12.089}, "sites": [["Sc", "4c", 0, 0, 0], ["Sc", "16l", 0.1557, 0.6557, 0.1425], ["Au", "8h", 0.3623, 0.8623, 0], ["Sb", "4a", 0, 0, 0.25]], "relaxed_in": "r²SCAN", "starting_structure": "a guess, made by putting other elements into a known structure and scaling its cell"}, "ground_state": {"method": "r²SCAN", "program": "our DFT code", "energy_above_hull_meV_per_atom": 30, "magnetic_order": "none"}, "notes_on_the_results": {"notes": ["Within 1.5 eV of the Fermi level the density of states, per eV and atom and averaged over about 0.1 eV, is highest (1.80) at +0.90 eV. It stays above half of that from +0.48 to +1.48 eV. Within 1.5 eV of the Fermi level it is lowest (0.31) at the lower end of that range."]}, "run_times": {"this_property": ["Our DFT code, r²SCAN single point with density of states (16 atoms, 6×6×6 k-mesh, 11×11×11 k-mesh for the density of states): 44 s on 16 vCPUs (Intel Xeon)."]}}